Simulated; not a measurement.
{"series": "Adsorption of compounds of Al on amorphous HfO₂ with 6.7 F per nm²", "what_changes": "the ligands", "about": "These values are gathered from the members' own records, and the series may have further members that aren't given here. A pair of members is compared in the methods that have both. The methods disagree on it if two put it in opposite orders, each by more than any stated margin, and it's otherwise too close to tell if one is within that margin. Signs are counted likewise. A percentage is null where the mean size is within the margin. Agreement between methods doesn't show that they're right.", "quantities": [{"quantity": "adsorption energy, in eV", "methods_and_checks": ["Plane-wave PAW DFT, with one adsorbate in a periodic slab's cell. A learned potential proposed the poses, r²SCAN+rVV10 relaxed the best, and the other functionals took its lowest structure, which they relaxed again on metals and left as it was elsewhere, so another form may be lower in them. Each value is for the lowest structure found in which the adsorbate stays whole, counted from the clean slab and the free adsorbate, and is negative for binding. A member that reacted in every start, or in effect in its lowest structure, is missing. Reactions weren't searched for and no barrier was calculated, so a member with no remark on a lower product may be only metastable too. Members can also differ in their cell, as each one's coverage shows, and unlike surfaces in their slab's thickness and in how fully they're ended."], "members": [{"member": "AlCl3", "note": "0.8 per nm²; Al bonded to the surface's F at 1.74 Å, reaching below the outermost atoms; counted from a metastable form of the clean slab; counted from the monomer, though its vapour can be largely dimers; its class is unchecked against measurements", "r²SCAN+rVV10": -2.34, "rev-vdW-DF2": -1.95, "RPBE-D3": -1.75, "HSE06-D3": -2.4, "ωB97M-V": -2.29}, {"member": "AlMe2Cl", "note": "0.8 per nm²; Cl bonded to the surface's Hf at 2.66 Å, reaching below the outermost atoms; counted from a metastable form of the clean slab; counted from the monomer, though its vapour can be largely dimers; its class is unchecked against measurements", "r²SCAN+rVV10": -2.03, "rev-vdW-DF2": -1.68, "RPBE-D3": -1.61, "HSE06-D3": -2.16, "ωB97M-V": -2.09}, {"member": "AlMe3", "note": "0.8 per nm²; Al bonded to the surface's O at 1.89 Å, reaching below the outermost atoms; counted from a metastable form of the clean slab; counted from the monomer, though its vapour can be largely dimers; its class is unchecked against measurements", "r²SCAN+rVV10": -1.74, "rev-vdW-DF2": -1.38, "RPBE-D3": -1.36, "HSE06-D3": -1.84, "ωB97M-V": -1.76}, {"member": "AlMe2(OiPr)", "note": "0.8 per nm²; O bonded to the surface's Hf at 2.13 Å, reaching below the outermost atoms; counted from a metastable form of the clean slab; counted from the monomer, though its vapour can be largely dimers; its class is unchecked against measurements", "r²SCAN+rVV10": -2.85, "rev-vdW-DF2": -2.39, "RPBE-D3": -2.31, "HSE06-D3": -2.96, "ωB97M-V": -2.92}, {"member": "AlEt3", "note": "0.8 per nm²; Al bonded to the surface's O at 1.89 Å, reaching below the outermost atoms; counted from a metastable form of the clean slab; counted from the monomer, though its vapour can be largely dimers; its class is unchecked against measurements", "r²SCAN+rVV10": -1.97, "rev-vdW-DF2": -1.57, "RPBE-D3": -1.61, "HSE06-D3": -2.13, "ωB97M-V": -2.02}], "agreement": {"margin": 0.05, "all methods": {"on_each_member's_sign": {"agree": 5, "disagree": 0}, "on_each_pair's_order": {"agree": 9, "disagree": 0, "too_close_to_tell": 1}}, "rev-vdW-DF2 against r²SCAN+rVV10": {"on_each_member's_sign": {"agree": 5, "disagree": 0}, "on_each_pair's_order": {"agree": 10, "disagree": 0}, "mean_difference": 0.392, "mean_absolute_difference_as_percent_of_the_mean_size": 17.9, "mean_absolute_difference_in_changes_between_members_as_percent_of_their_mean_size": 10.0}, "RPBE-D3 against r²SCAN+rVV10": {"on_each_member's_sign": {"agree": 5, "disagree": 0}, "on_each_pair's_order": {"agree": 9, "disagree": 0, "too_close_to_tell": 1}, "mean_difference": 0.458, "mean_absolute_difference_as_percent_of_the_mean_size": 21.0, "mean_absolute_difference_in_changes_between_members_as_percent_of_their_mean_size": 23.9}, "HSE06-D3 against r²SCAN+rVV10": {"on_each_member's_sign": {"agree": 5, "disagree": 0}, "on_each_pair's_order": {"agree": 9, "disagree": 0, "too_close_to_tell": 1}, "mean_difference": -0.112, "mean_absolute_difference_as_percent_of_the_mean_size": 5.1, "mean_absolute_difference_in_changes_between_members_as_percent_of_their_mean_size": 8.9}, "ωB97M-V against r²SCAN+rVV10": {"on_each_member's_sign": {"agree": 5, "disagree": 0}, "on_each_pair's_order": {"agree": 10, "disagree": 0}, "mean_difference": -0.03, "mean_absolute_difference_as_percent_of_the_mean_size": 2.3, "mean_absolute_difference_in_changes_between_members_as_percent_of_their_mean_size": 10.8}}}]}